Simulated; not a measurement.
{"formula": "BaSb2O4", "space_group": "C2/m", "property": "phonon spectrum", "method": {"name": "harmonic phonons by finite displacements in r²SCAN+rVV10", "program": "The DFT code for the forces and phonopy 4.13 for the interpolation, with our own scripts for the force constants and sums", "known_error": "In our tests of r²SCAN on insulators without moments, the highest optical frequency at Γ, without any longitudinal shift, was typically 1.3% from the measured one (91 crystals) and the entropy at 298 K 1.2% (62), with nine in ten within about 6 and 4%, but one soft polar mode was 30% too low."}, "notes": ["The force constants are from frozen waves at 6 distinct wavevectors, on a superlattice that is at least 8 Å across.", "The LO–TO splitting is from Born charges and ε∞ found by perturbation theory with r²SCAN.", "The optical frequencies at Γ are without the shift of the longitudinal modes.", "The sums over the modes are given whether or not the crystal survives to each temperature, and leave out anharmonicity and thermal expansion.", "An instability between the calculated wavevectors could be missed, as could a weak one to a uniform strain.", "The Debye temperature is that of a Debye spectrum with the same mean frequency, and can lie far from the usual one, which rests on the sound waves.", "The dispersion's lines are in the reciprocal axes of the conventional cell, and run from Γ up to the wave that doubles the primitive cell. A point with * is interpolated, which is least sure for the lowest branches, and can make a real mode imaginary. At ζ = 0 the longitudinal modes have their shift for that direction. On a superlattice under 10 Å across, a low mode with * can be off by half or more, as one was in our test of HfVGe. Here the interpolation may well make the lowest modes too soft.", "Wavevectors q are in the reciprocal axes of the conventional cell.", "The values leave out spin–orbit coupling.", "The remaining notes are on the crystal's structure and ground state.", "The gap in r²SCAN+rVV10 is typically 20 to 30% too narrow, by our tests."], "caution": "Some of these results are doubtful; see the notes after them.", "structure": {"cell": {"a": 19.616, "b": 4.231, "c": 7, "beta": 95.86}, "sites": [["Ba", "4i", 0.2485, 0, 0.2486], ["Sb", "4i", 0.0901, 0, 0.7978], ["Sb", "4i", 0.4104, 0, 0.5788], ["O", "4i", 0.0959, 0, 0.5105], ["O", "4i", 0.185, 0, 0.8947], ["O", "4i", 0.3153, 0, 0.6173], ["O", "4i", 0.398, 0, 0.2879]], "relaxed_in": "r²SCAN+rVV10", "starting_structure": "a guess, made by putting other elements into another crystal's structure, and relaxing or resizing it with learned potentials"}, "values": {"has_imaginary_modes": null, "highest_frequency_cm-1": 740, "optical_frequencies_at_gamma_cm-1": [37, 54, 68, 73, 74, 82, 93, 97, 104, 106, 110, 135, 136, 136, 145, 180, 187, 194, 220, 238, 239, 254, 268, 281, 288, 296, 307, 369, 378, 538, 538, 540, 544, 548, 552, 664, 666, 677, 737], "highest_longitudinal_frequency_at_gamma_cm-1": 740, "frequencies_at_zone_boundary_cm-1": {"q = (1, 0, 0)": [6, 11, 33, 35, 53, 68, 73, 75, 82, 87, 91, 106, 107, 107, 135, 137, 145, 157, 174, 188, 194, 228, 237, 237, 254, 268, 281, 288, 296, 306, 371, 393, 538, 538, 544, 545, 548, 548, 668, 672, 737, 740], "q = (1, 0, 1/2)": [14, 27, 28, 52, 63, 65, 69, 72, 81, 90, 91, 103, 120, 123, 135, 136, 139, 140, 169, 176, 201, 202, 236, 237, 278, 278, 279, 293, 293, 307, 368, 384, 538, 538, 546, 547, 570, 575, 680, 691, 696, 701], "q = (0, 0, 1/2)": [16, 19, 27, 54, 58, 68, 70, 75, 84, 89, 93, 102, 116, 124, 132, 137, 137, 138, 173, 178, 201, 202, 235, 237, 278, 278, 287, 292, 293, 308, 364, 383, 538, 538, 546, 547, 561, 607, 666, 668, 702, 706], "q = (1/2, 1/2, 1/2)": [58, 59, 72, 73, 96, 96, 101, 105, 110, 114, 122, 122, 134, 149, 158, 160, 173, 186, 189, 192, 199, 200, 266, 269, 280, 282, 321, 323, 360, 361, 436, 436, 450, 451, 564, 568, 571, 574, 671, 675, 677, 684], "q = (1/2, 1/2, 0)": [62, 62, 76, 80, 87, 92, 107, 108, 117, 120, 126, 128, 129, 139, 147, 154, 167, 175, 189, 192, 193, 195, 282, 285, 289, 289, 319, 320, 355, 357, 436, 436, 451, 452, 562, 565, 572, 574, 672, 672, 679, 684]}, "dispersion_cm-1": {"(ζ, 0, 0)": {"ζ = 0": [0, 0, 0, 37, 54, 68, 73, 74, 82, 93, 97, 104, 106, 110, 136, 136, 145, 152, 180, 188, 194, 221, 238, 239, 255, 268, 281, 288, 296, 307, 369, 394, 538, 538, 540, 546, 548, 552, 664, 676, 737, 740], "ζ = 1/2*": [5, 7, 22, 37, 54, 68, 73, 75, 82, 92, 92, 105, 107, 109, 136, 137, 145, 155, 176, 188, 194, 224, 238, 239, 254, 268, 281, 288, 296, 307, 370, 394, 538, 538, 541, 546, 548, 550, 666, 675, 737, 740], "ζ = 1": [6, 11, 33, 35, 53, 68, 73, 75, 82, 87, 91, 106, 107, 107, 135, 137, 145, 157, 174, 188, 194, 228, 237, 237, 254, 268, 281, 288, 296, 306, 371, 393, 538, 538, 544, 545, 548, 548, 668, 672, 737, 740]}, "(0, ζ, 0)": {"ζ = 0": [0, 0, 0, 37, 54, 68, 73, 74, 86, 94, 97, 104, 106, 110, 135, 136, 145, 180, 187, 194, 220, 238, 239, 254, 268, 281, 287, 295, 307, 369, 378, 505, 538, 539, 540, 544, 548, 552, 664, 666, 677, 737], "ζ = 1/2*": [61, 63, 75, 81, 88, 92, 105, 110, 116, 120, 126, 129, 129, 138, 147, 155, 168, 175, 189, 192, 193, 195, 282, 285, 287, 290, 319, 321, 356, 357, 436, 437, 451, 452, 562, 566, 571, 575, 670, 674, 678, 684], "ζ = 1": [6, 11, 33, 35, 53, 68, 73, 75, 82, 87, 91, 106, 107, 107, 135, 137, 145, 157, 174, 188, 194, 228, 237, 237, 254, 268, 281, 288, 296, 306, 371, 393, 538, 538, 544, 545, 548, 548, 668, 672, 737, 740]}, "(0, 0, ζ)": {"ζ = 0": [0, 0, 0, 37, 54, 71, 73, 74, 82, 93, 97, 104, 106, 117, 135, 136, 136, 145, 180, 187, 194, 221, 238, 242, 268, 281, 287, 288, 296, 307, 369, 378, 538, 538, 540, 546, 548, 612, 664, 668, 681, 737], "ζ = 1/4*": [12, 19, 21, 45, 54, 64, 71, 79, 86, 93, 93, 104, 108, 123, 134, 137, 137, 140, 178, 182, 196, 213, 235, 238, 275, 279, 287, 290, 295, 307, 366, 381, 538, 538, 545, 548, 551, 610, 666, 668, 687, 726], "ζ = 1/2": [16, 19, 27, 54, 58, 68, 70, 75, 84, 89, 93, 102, 116, 124, 132, 137, 137, 138, 173, 178, 201, 202, 235, 237, 278, 278, 287, 292, 293, 308, 364, 383, 538, 538, 546, 547, 561, 607, 666, 668, 702, 706]}}, "density_of_states": {"bin_width_cm-1": 40, "percent_of_modes": [3, 10, 13, 11, 11, 5, 5, 8, 4, 3, 2, 3, 2, 5, 5, 0, 6, 3, 1]}, "mean_frequency_cm-1": 281, "mean_frequency_by_element_cm-1": {"Ba": 103, "Sb": 158, "O": 387}, "debye_temperature_of_the_mean_frequency_K": 540, "widest_gap_cm-1": 52, "branch_groups": [{"branches": 38, "range_cm-1": [0, 612], "kinetic_energy_percent": {"O": 54, "Sb": 31, "Ba": 16}}, {"branches": 4, "range_cm-1": [664, 740], "kinetic_energy_percent": {"O": 91}}], "zero_point_energy_meV_per_atom": 52.3, "vibrational_free_energy_meV_per_atom": {"50 K": 52, "100 K": 48, "200 K": 33, "298 K": 8, "600 K": -105, "1000 K": -311}, "vibrational_entropy_J_per_K_mol_atoms": {"50 K": 3.8, "100 K": 9.7, "200 K": 19.9, "298 K": 27.5, "600 K": 43.2, "1000 K": 55.5}, "isochoric_heat_capacity_J_per_K_mol_atoms": {"50 K": 5.9, "100 K": 11.5, "200 K": 17.6, "298 K": 20.6, "600 K": 23.6, "1000 K": 24.4}, "isochoric_specific_heat_at_298_K_J_per_g_K": 0.325, "mean_on_site_force_constant_N_per_m": {"Ba": 105, "Sb": 315, "O": 175}, "rms_displacement_along_one_axis_at_298_K_Å": null, "rms_displacement_along_one_axis_at_0_K_Å": null, "rms_displacement_by_axis_at_298_K_Å": null}, "ground_state": {"method": "r²SCAN+rVV10", "program": "dft", "energy_above_hull_meV_per_atom": 7, "magnetic_order": "none"}, "notes_on_the_results": {"notes": ["No mode is imaginary at the wavevectors that were calculated. Between them the interpolation dips to 17i cm⁻¹ in a few modes, which is probably its own error. Calculated directly at q = (1/8, 1/8, 0), where it gave 17i, the lowest mode is 16 cm⁻¹.", "The mode of 6 cm⁻¹ at the zone-boundary point q = (1, 0, 0) is within the calculation's noise of zero, and so might be imaginary.", "The zone's boundary is listed only where a wave doubles the cell. The softest mode there has 54% of its kinetic energy on Sb, 31% on Ba and 15% on O, and moves the atoms mostly along b.", "The displacements are unsettled and may be far off, and the sums at 50 to 200 K are less sure than the rest, since they rest on the longest waves, which the interpolation makes too soft."]}, "run_times": {"this_property": ["r²SCAN+rVV10 single point (14 atoms, 80 k-points): 19 s on 4 vCPUs (AMD EPYC).", "r²SCAN+rVV10 single point, 139 runs: from 7 s (14 atoms, 80 k-points) to 1.9 min (112 atoms, 12 k-points) on 16 vCPUs (AMD EPYC), summing to 67 min.", "r²SCAN DFPT permittivity and Born charges with their ground state (14 atoms, 36 k-points, further k-points of its own for the field's response): 22 s on 16 vCPUs (AMD EPYC).", "phonopy, phonon spectrum and thermal properties from given force constants (14 atoms): 12 s on 4 vCPUs (Intel Xeon).", "phonopy, phonon density of states from given force constants (14 atoms): 3 s on 4 vCPUs (AMD EPYC).", "phonopy, phonon dispersion from given force constants (14 atoms): 2 s on 4 vCPUs (AMD EPYC).", "Together these used 18 vCPU-hours."]}}